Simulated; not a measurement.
{"subject": "Segregation of Sb to the Σ3 (111)[1-10] symmetric tilt boundary of Mo (bcc)", "series": ["Guests at the Σ3 (111)[1-10] symmetric tilt boundary of Mo (bcc), in which the guest changes", "Sb at the grain boundaries of Mo (bcc), in which the boundary changes", "Sb at the Σ3 (111)[1-10] symmetric tilt boundary of bcc metals, in which the host changes"], "method": "Plane-wave PAW r²SCAN, at a cutoff of 450 eV, with no spin–orbit coupling, zero-point energy or entropy. The periodic cell has 120 sites and one guest for every 0.69 nm² of the boundary, 8.9 Å from its images. Its size is fixed, and its second boundary, whose atoms are held, is 13.9 Å away. The learned potential PET-MAD proposed forms at the boundary from 24 starts. r²SCAN relaxed 6 of those forms, mostly the likeliest to be lowest. The perfect crystal, in a cell of 128 sites, was searched likewise. The starts had the guest both on sites and in holes, and an atom that it replaces goes to the perfect crystal. The boundary has more symmetry than the whole cell, so some of the forms that were relaxed may be near copies. Only the lowest of any that match is listed. A guest beside a vacancy wasn't tried, and a large one may lie lower there. Relaxations ran to 0.015 eV/Å, looser than the program's default, on 6 k-points with a Gaussian smearing of 0.25 eV. Each energy is a single point on 30 k-points, at a smearing of 0.15 eV, with a search for lower electronic states, extrapolated to no smearing. In those the program solves a few k-points and interpolates to the rest, which isn't its default, and the search's trials take a coarser mesh. The other cells' meshes are about as dense. The other methods are such single points on r²SCAN's lowest structures, scaled to their own volume of Mo: PBEsol (300 eV, lengths × 0.9932) and RPBE (300 eV, lengths × 1.008). Neighbours are an element's atoms up to 1.25 times as far as its nearest. A segregation energy is a form's energy less that of the guest's lowest form in the perfect crystal, so a negative one means that the boundary binds it. Whether the guest would dissolve or precipitate isn't tested.", "known_errors": "In our tests on 14 cases in metals, twice the area moved the lowest segregation energy by 0.04 eV on average (6% of the mean size, and at most 0.20 eV), and the change in the work of separation by 0.05 eV on average (5% of the mean size, and at most 0.39 eV). Harder searches on other potentials found a form over 0.05 eV lower, in the bulk or at the boundary, in none of 40 random cases, and on the faces in 1 of 40.", "lab_check": "This sort missed its lab check, of segregation energies in metals. Differences between guests' enthalpies in one metal were off by 0.43 eV, or 139% of their measured size. The median of three of our higher-energy boundaries stood for a polycrystal. Ours is the lowest site's energy at 0 K, while a measurement is made hot, and averages over many sites.", "clean_boundary": {"method": "r²SCAN", "crystal": "bcc", "sigma": 3, "disorientation_deg": 60.0, "energy_J_m2": 2.026, "excess_volume_A": 0.26, "work_of_separation_J_m2": 4.41, "roomiest_hole_radius_A": 2.1, "roomiest_hole_radius_in_the_bulk_A": 1.76, "repeat_in_coincidence_cells": 1, "found_by": "A search of 2,861 trials on interatomic potentials, ranked by the learned PET-MAD, varied the grains' slide, the boundary's number of atoms and its repeat, at the crystal's composition. r²SCAN relaxed the lowest candidates, and this is the lowest of those that ended soundly, or the simplest that ties with it. Another form lies within 3% of its energy."}, "in_the_perfect_crystal": [{"form": "in place of Mo", "r²SCAN": {"site_without_the_guest": {"neighbours": "14 Mo at a mean 2.91 Å", "Voronoi_volume_A3": 15.6}, "guest_to_neighbours_A": {"Mo": [2.79, 2.79, 2.79, 2.79, 2.8, 2.8, 2.8, 2.8, 3.15, 3.15, 3.15, 3.15, 3.15, 3.15]}, "guest_Voronoi_volume_A3": 16.5, "largest_move_of_the_host_A": 0.07, "guest_Bader_charge_e": -0.5}}], "at_the_boundary": [{"form": "in place of Mo, on the plane (the roomiest site)", "r²SCAN": {"site_without_the_guest": {"neighbours": "14 Mo at a mean 3.00 Å", "Voronoi_volume_A3": 18.1}, "guest_to_neighbours_A": {"Mo": [2.84, 2.84, 2.88, 2.89, 2.89, 2.9, 2.94, 2.95, 3.16, 3.18, 3.25, 3.27, 3.33, 3.34]}, "guest_Voronoi_volume_A3": 19.1, "largest_move_of_the_host_A": 0.11, "guest_Bader_charge_e": -0.44, "segregation_energy_eV": -1.19}}, {"form": "in place of Mo, 1.9 Å from the plane", "r²SCAN": {"site_without_the_guest": {"neighbours": "13 Mo at a mean 2.93 Å", "Voronoi_volume_A3": 17.0}, "guest_to_neighbours_A": {"Mo": [2.72, 2.72, 2.72, 2.87, 2.88, 2.9, 3.01, 3.03, 3.1, 3.18, 3.32, 3.33, 3.34]}, "guest_Voronoi_volume_A3": 18.3, "largest_move_of_the_host_A": 0.14, "guest_Bader_charge_e": -0.41, "segregation_energy_eV": -0.71}}, {"form": "in place of Mo, 1.2 Å from the plane (the tightest site)", "r²SCAN": {"site_without_the_guest": {"neighbours": "10 Mo at a mean 2.76 Å", "Voronoi_volume_A3": 15.4}, "guest_to_neighbours_A": {"Mo": [2.54, 2.65, 2.74, 2.75, 2.75, 2.85, 2.9, 3.02, 3.02, 3.02, 3.03]}, "guest_Voronoi_volume_A3": 16.6, "largest_move_of_the_host_A": 0.14, "guest_Bader_charge_e": -0.64, "segregation_energy_eV": -0.48}}, {"form": "in place of Mo, 2.9 Å from the plane", "r²SCAN": {"site_without_the_guest": {"neighbours": "14 Mo at a mean 2.90 Å", "Voronoi_volume_A3": 15.7}, "guest_to_neighbours_A": {"Mo": [2.79, 2.8, 2.8, 2.82, 2.83, 2.83, 2.83, 2.86, 2.97, 2.97, 2.98, 3.19, 3.2, 3.21]}, "guest_Voronoi_volume_A3": 16.5, "largest_move_of_the_host_A": 0.1, "guest_Bader_charge_e": -0.46, "segregation_energy_eV": -0.11}}], "lowest_form": {"segregation_energy_eV": {"r²SCAN": -1.19, "PBEsol": -1.03, "RPBE": -1.09}, "agreement": "The methods agree on the sign. In r²SCAN, PBEsol and RPBE the boundary binds the guest. They span 0.16 eV, or 13% of the largest."}, "cohesion": {"method": "The cell is parted at the weakest cut that was found for the clean boundary (others may be as weak) by 13 Å of vacuum, with a dipole correction, and relaxed. The change in the work of separation is the guest's energy on the faces less that in its lowest form at the boundary (Rice and Wang's measure), so a positive one strengthens it and a negative one embrittles it. This is ideal brittle parting, with no plasticity, and it matters only as far as the guest gathers there. r²SCAN relaxed 4 of the potential's forms on the faces.", "lab_check": "This sort passed its lab check, of the sign of a guest's effect on cohesion in metals. Most of those measurements are loose, and the size of the change is unchecked.", "with_the_guest_in_its_lowest_form_on_or_just_under_either_face": {"form": "added, 1.2 Å beyond the outermost plane of a face", "r²SCAN": {"guest_to_neighbours_A": {"Mo": [2.85, 2.88, 2.88, 2.89, 3.21, 3.21, 3.21]}, "largest_move_of_the_host_A": 0.17, "guest_Bader_charge_e": -0.56, "change_in_work_function_eV": 0.26, "segregation_energy_eV": -3.23}, "change_in_work_of_separation_eV_per_guest": {"r²SCAN": -2.04, "PBEsol": -2.01, "RPBE": -1.98}, "at_this_coverage": {"r²SCAN": {"J_m2": -0.48, "percent_of_the_clean_work": -10.8}}, "agreement": "The methods agree on the sign. In r²SCAN, PBEsol and RPBE it lowers the work of separation of the boundary. They span 0.06 eV, or 3% of the largest."}, "with_the_guest_left_where_that_cut_finds_it": {"form": "in place of Mo, 0.4 Å beyond the outermost plane of a face", "r²SCAN": {"site_without_the_guest": {"neighbours": "7 Mo at a mean 2.75 Å"}, "guest_off_that_site_A": 0.38, "guest_to_neighbours_A": {"Mo": [2.86, 2.86, 2.86, 2.87, 3.17, 3.17, 3.17]}, "largest_move_of_the_host_A": 0.12, "guest_Bader_charge_e": -0.47, "change_in_work_function_eV": 0.02, "segregation_energy_eV": -3.05}, "change_in_work_of_separation_eV_per_guest": {"r²SCAN": -1.86, "PBEsol": -1.89, "RPBE": -1.83}, "at_this_coverage": {"r²SCAN": {"J_m2": -0.43, "percent_of_the_clean_work": -9.8}}, "agreement": "The methods agree on the sign. In r²SCAN, PBEsol and RPBE it lowers the work of this parting, which isn't the easiest. They span 0.06 eV, or 3% of the largest."}}, "structure": {"about": "The lowest form at the boundary, relaxed in r²SCAN, in Å, from the guest outwards. The boundary is normal to z.", "cell": [[8.912, 0.0, 0.0], [4.456, 7.718, 0.0], [0.0, 0.0, 27.811]], "atoms": "Sb 0.00 0.00 0.00; Mo -0.05 -2.54 -1.27; Mo -2.24 1.21 1.26; Mo 2.31 1.20 1.25; Mo -0.05 0.10 -2.89; Mo 0.04 -0.10 2.89; Mo 2.21 1.41 -1.24; Mo -2.28 1.39 -1.23; Mo 0.05 -2.69 1.22; Mo 0.04 2.49 1.96; Mo 2.19 -1.20 -1.96; Mo -2.28 -1.20 -1.97; Mo -2.20 -1.39 1.97; Mo 2.29 -1.39 1.99; Mo -0.04 2.69 -1.99; Mo -2.26 -3.84 0.00; Mo -4.46 -0.04 0.00; Mo -0.04 -2.49 -3.82; Mo -2.20 1.19 3.82; Mo 2.28 1.19 3.82; Mo 2.20 1.39 -3.82; Mo -2.29 1.39 -3.82; Mo 0.04 -2.69 3.82; Mo -2.18 3.76 2.88; Mo 2.19 -3.76 -2.88; Mo 2.27 3.76 2.87; Mo -2.28 -3.76 -2.88; Mo 4.41 0.10 -2.87; Mo -4.41 -0.11 2.88; Mo -4.50 -2.48 -1.22; Mo 0.04 2.46 4.69; Mo 2.18 -1.18 -4.69; Mo -4.42 -2.67 1.22; Mo -2.28 -1.18 -4.69; Mo -2.18 -1.40 4.69; Mo 2.27 -1.40 4.69; Mo -0.05 2.68 -4.69; Mo 4.49 2.49 1.93; Mo 4.42 2.65 -1.93; Mo 0.04 -0.11 5.60; Mo -0.05 0.11 -5.60; Mo -4.50 -2.47 -3.80; Mo -4.41 -2.68 3.80; Mo 4.50 2.46 4.70; Mo -0.05 -2.46 -6.52; Mo -2.18 1.17 6.52; Mo 4.41 2.68 -4.70; Mo 2.27 1.17 6.52; Mo 2.18 1.40 -6.52; Mo -2.28 1.40 -6.52; Mo 0.05 -2.69 6.52; Mo 2.18 -3.75 -5.60; Mo -2.18 3.75 5.60; Mo 2.27 3.75 5.60; Mo -2.28 -3.75 -5.60; Mo 4.41 0.11 -5.60; Mo -4.41 -0.11 5.60; Mo -6.65 -3.84 0.00; Mo 0.05 2.45 7.42; Mo 2.17 -1.17 -7.42; Mo -2.28 -1.17 -7.42; Mo -2.18 -1.40 7.42; Mo 2.27 -1.40 7.42; Mo -0.05 2.68 -7.42; Mo -4.51 -2.46 -6.51; Mo -4.41 -2.69 6.51; Mo 0.05 -0.13 8.34; Mo -0.05 0.12 -8.34; Mo 4.50 2.45 7.42; Mo 4.40 2.69 -7.42; Mo -2.18 3.74 8.34; Mo 2.18 -3.74 -8.34; Mo 2.28 3.73 8.34; Mo -2.28 -3.74 -8.34; Mo 4.40 0.12 -8.34; Mo -4.41 -0.13 8.34; Mo -0.05 -2.45 -9.24; Mo -2.18 1.16 9.24; Mo 2.28 1.16 9.24; Mo 2.17 1.41 -9.24; Mo -2.28 1.41 -9.24; Mo 0.05 -2.70 9.24; Mo 0.05 2.45 10.13; Mo 2.18 -1.17 -10.13; Mo -2.28 -1.17 -10.13; Mo -2.18 -1.41 10.13; Mo 2.28 -1.41 10.13; Mo -0.05 2.69 -10.13; Mo -4.51 -2.45 -9.24; Mo -4.41 -2.70 9.24; Mo -0.06 0.13 -11.06; Mo 0.05 -0.13 11.06; Mo 4.51 2.45 10.13; Mo 4.40 2.69 -10.13; Mo -2.17 3.73 11.06; Mo 2.17 -3.73 -11.06; Mo 2.28 3.73 11.06; Mo -2.29 -3.73 -11.06; Mo 4.40 0.13 -11.06; Mo -4.40 -0.13 11.06; Mo -0.05 -2.45 -11.99; Mo -2.18 1.16 11.99; Mo 2.28 1.16 11.99; Mo 2.17 1.41 -11.99; Mo -2.28 1.41 -11.99; Mo 0.05 -2.70 11.99; Mo 0.05 2.44 12.69; Mo 2.17 -1.15 -12.69; Mo -2.28 -1.15 -12.69; Mo -2.17 -1.42 12.69; Mo 2.28 -1.42 12.69; Mo -0.06 2.71 -12.69; Mo -4.51 -2.45 -11.99; Mo -4.41 -2.70 11.99; Mo 4.51 2.44 12.69; Mo 4.40 2.71 -12.69; Mo 0.00 0.00 -13.90; Mo 2.23 -3.86 -13.90; Mo -2.23 -3.86 -13.90; Mo 4.46 0.00 -13.90"}, "run_times": ["relaxations with the learned potential PET-MAD, which propose the guest's sites, 3 runs (120 to 128 atoms): 78 to 139 s each on 16 vCPUs (AMD EPYC, Intel Xeon).", "r²SCAN relaxation, 12 runs (120 to 129 atoms): 177 to 573 s each on 8 vCPUs (AMD EPYC, AMD EPYC 9755, Intel Xeon).", "r²SCAN single point, with a search for lower electronic states, in the DFT code, 8 runs (120 to 128 atoms): 340 to 1,840 s each on 16 vCPUs (AMD EPYC, Intel Xeon).", "PBEsol stresses of the perfect crystal, for its lattice, in the DFT code (1 atoms): 5 s on 16 vCPUs (AMD EPYC).", "PBEsol single point, with a search for lower electronic states, in the DFT code, 3 runs (120 to 128 atoms): 144 to 813 s each on 16 vCPUs (AMD EPYC, Intel Xeon).", "RPBE stresses of the perfect crystal, for its lattice, in the DFT code (1 atoms): 4 s on 16 vCPUs (AMD EPYC).", "RPBE single point, with a search for lower electronic states, in the DFT code, 3 runs (120 to 128 atoms): 100 to 684 s each on 16 vCPUs (AMD EPYC, Intel Xeon).", "r²SCAN single point, with a search for lower electronic states, in the DFT code, 2 runs (120 atoms): 47 to 62 s each on one H200.", "PBEsol single point, with a search for lower electronic states, in the DFT code, 2 runs (120 atoms): 24 s each on one H200.", "RPBE single point, with a search for lower electronic states, in the DFT code (120 atoms): 23 s on one H200.", "r²SCAN relaxation, in which at least one calculation stopped for want of memory, 6 runs: 509 to 1,261 s each on 8 vCPUs (AMD EPYC, Intel Xeon).", "r²SCAN relaxation (120 atoms): 19 s on one H200.", "r²SCAN relaxation, 4 runs (120 to 121 atoms): 443 to 583 s each on 16 vCPUs (AMD EPYC, Intel Xeon).", "r²SCAN relaxation (120 atoms): 25 s on one H100.", "r²SCAN single point, with a search for lower electronic states, in the DFT code, 2 runs (120 to 121 atoms): 66 to 74 s each on one H100.", "PBEsol single point, with a search for lower electronic states, in the DFT code, 2 runs (120 to 121 atoms): 25 to 27 s each on one H100.", "RPBE single point, with a search for lower electronic states, in the DFT code, 3 runs (120 to 121 atoms): 25 to 35 s each on one H100."]}